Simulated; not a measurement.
{"formula": "CmHSe", "space_group": "P-6m2", "property": "altermagnetism and spin splitting", "method": {"name": "r²SCAN", "program": "dft", "known_error": "Its classing of a given order agreed with a second analysis for all 137 antiferromagnets in our tests, so it is as sure as the calculated order and structure."}, "notes": ["These values belong to the calculated collinear order, which may well not be the real one, and another order would have others.", "The values leave out spin–orbit coupling.", "The remaining notes are on the crystal's structure and ground state.", "Nearly all the compounds of Cm from which the hull is built are copies of like elements' compounds, so a missing competing phase is likelier than usual.", "The gap in r²SCAN is typically 20 to 30% too narrow, by our tests.", "With spin–orbit coupling a gap in r²SCAN is usually too narrow, so it needn't be nearer the real one than the gap without.", "r²SCAN can choose the wrong magnetic order, or give one to a crystal that really has none."], "structure": {"cell": {"a": 3.924, "c": 3.998}, "sites": [["Cm", "1a", 0, 0, 0], ["H", "1c", "1/3", "2/3", 0], ["Se", "1f", "2/3", "1/3", 0.5]], "relaxed_in": "r²SCAN", "starting_structure": "a guess, made by putting other elements into another crystal's structure, with its cell estimated from like compounds, by learned potentials and a fit to DFT's volumes"}, "values": {"is_altermagnet": false, "largest_spin_moment_within_a_sphere_μB": 6.3}, "ground_state": {"method": "r²SCAN", "program": "dft", "energy_above_hull_meV_per_atom": 0, "magnetic_order": "antiferromagnetic"}, "notes_on_the_results": {"notes": ["In the calculated order, spins are opposed in 2/3 of the Cm–Cm pairs at 3.92 Å and in all at 4.00 Å. The real crystal's pattern can be another.", "It isn't an altermagnet, since a translation takes one spin's atoms to the other's, which makes the two spins' bands the same at every k-point. None of the orders that were searched is one."]}}